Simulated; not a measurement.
{"material": "amorphous As₄₄Te₅₆", "family": "chalcogenide glasses", "design": {"Ge": 0, "As": 44, "Sb": 0, "Si": 0, "Ga": 0, "chalcogens": {"Te": 100}}, "nominal_atomic_percent": {"As": 44, "Te": 56.0}, "method": "One small cell of this glass, which a learned potential quenched from the melt. r²SCAN-D3 in the DFT code relaxed the atoms without spin, in a cell whose volume the potential had set, and HSE06 was run on the result. A gap lies between a cell's highest filled and lowest empty levels at Γ. The gap without tail states leaves about four orbitals per hundred atoms out of each band. The formation energy is from the elements' crystals, with no correction. The quench is many orders of magnitude faster than any real melt's, and the glass has no hydrogen or pores, so a deposited film may be denser or lighter. This composition may crystallise or unmix when it is really melted. In tests r²SCAN-D3 lowered the potential's resting cells by 20 to 75 meV/atom, so the potential's structures are approximate.", "check_against_measurements": "None of these values has been checked against measurements.", "atoms_in_the_cell": {"As": 36, "Te": 46}, "shows_crystalline_order": false, "formation_energy_ev_per_atom": 0.122, "r2scan_gap_ev": 0.31, "r2scan_gap_without_tail_states_ev": 0.901, "hse06_gap_ev": 0.431, "hse06_gap_without_tail_states_ev": 1.212, "relaxation": {"converged": true, "steps": 13, "energy_change_ev": -2.107, "largest_force_left_ev_per_angstrom": 0.051}, "structure_from_the_learned_potential": {"cubic_cell_side_angstrom": 13.811, "positions_angstrom": {"As": [[8.798, 10.06, 13.271], [2.165, 4.475, 7.811], [3.611, 6.058, 10.603], [8.638, 11.368, 6.028], [13.7, 2.879, 1.963], [1.234, 12.221, 6.255], [10.431, 3.14, 0.571], [8.766, 5.041, 10.258], [1.792, 0.708, 7.057], [10.938, 12.319, 6.411], [6.785, 6.544, 6.236], [5.515, 3.175, 1.929], [8.869, 1.676, 1.851], [8.666, 9.615, 7.802], [1.0, 1.643, 4.836], [4.472, 5.175, 8.417], [3.069, 3.55, 2.162], [2.73, 8.576, 12.646], [2.524, 12.887, 4.224], [10.264, 5.043, 6.605], [9.16, 7.092, 5.717], [4.467, 1.854, 12.579], [7.693, 3.365, 11.772], [13.038, 8.78, 3.579], [10.056, 0.311, 7.876], [10.003, 8.325, 10.58], [4.711, 12.034, 5.085], [1.659, 11.311, 2.493], [5.581, 13.653, 11.51], [10.252, 10.683, 11.353], [1.157, 5.21, 4.301], [2.701, 6.033, 2.508], [11.201, 7.086, 12.399], [3.021, 2.085, 10.528], [2.785, 3.349, 4.639], [3.902, 8.576, 10.452]], "Te": [[4.796, 5.389, 12.94], [5.308, 11.589, 13.15], [1.131, 5.253, 10.145], [6.067, 6.7, 3.652], [6.365, 3.652, 4.392], [12.146, 8.578, 6.107], [7.415, 11.346, 2.364], [5.238, 2.79, 9.134], [7.654, 8.262, 11.72], [8.212, 3.933, 7.935], [11.238, 4.118, 10.273], [0.342, 4.159, 13.48], [7.828, 11.255, 9.784], [12.098, 10.69, 8.122], [6.833, 0.913, 5.033], [9.588, 1.519, 11.619], [12.905, 3.112, 5.981], [11.541, 4.323, 2.663], [2.558, 11.196, 12.924], [13.307, 1.332, 8.214], [12.91, 10.795, 12.527], [5.091, 10.088, 3.35], [3.492, 13.389, 9.912], [8.902, 6.175, 3.243], [1.739, 9.296, 9.175], [2.814, 0.749, 0.486], [3.318, 10.858, 7.103], [8.451, 13.78, 13.688], [1.968, 6.653, 6.314], [6.182, 8.851, 7.307], [10.673, 0.355, 3.262], [5.025, 0.604, 2.291], [13.219, 12.843, 10.387], [0.691, 6.654, 0.906], [4.843, 7.938, 0.307], [8.445, 4.807, 0.066], [0.105, 1.255, 12.051], [7.461, 13.494, 8.115], [13.394, 8.264, 11.356], [11.81, 6.218, 8.38], [1.853, 9.092, 3.9], [10.644, 8.597, 0.658], [12.905, 11.37, 3.082], [9.57, 1.714, 5.591], [12.719, 0.655, 0.779], [9.317, 9.983, 3.856]]}}, "structure_relaxed_by_dft": {"cubic_cell_side_angstrom": 13.811, "positions_angstrom": {"As": [[8.338, 10.056, 13.077], [1.896, 4.742, 7.981], [3.541, 6.003, 10.653], [8.896, 11.407, 5.95], [13.619, 3.173, 2.151], [1.192, 12.075, 6.283], [10.461, 3.3, 0.586], [8.873, 5.059, 10.156], [1.731, 0.503, 7.221], [11.111, 12.282, 6.627], [6.499, 6.538, 5.958], [5.31, 3.184, 2.118], [9.026, 1.69, 1.815], [8.7, 9.477, 7.546], [0.921, 1.499, 5.079], [4.297, 5.155, 8.446], [2.874, 3.396, 2.599], [2.755, 8.433, 12.592], [2.541, 13.033, 4.42], [10.102, 5.183, 6.338], [8.914, 7.191, 5.546], [4.777, 1.608, 12.465], [7.862, 3.302, 11.589], [13.178, 8.768, 3.233], [10.049, 0.346, 7.888], [9.855, 8.364, 10.404], [4.725, 12.215, 5.246], [1.909, 11.464, 2.549], [5.873, 13.247, 11.575], [9.879, 10.764, 11.138], [1.111, 5.221, 4.6], [2.769, 5.843, 2.861], [10.941, 7.146, 12.284], [3.23, 1.682, 10.516], [2.646, 3.308, 5.072], [3.899, 8.474, 10.395]], "Te": [[4.868, 5.252, 12.869], [5.177, 11.503, 13.401], [0.842, 5.375, 10.352], [6.005, 6.744, 3.347], [6.342, 3.596, 4.481], [11.919, 8.512, 5.562], [7.799, 11.862, 2.585], [5.061, 2.721, 8.917], [7.46, 8.142, 11.515], [8.239, 4.003, 7.834], [11.45, 4.398, 10.111], [0.415, 4.224, 13.624], [7.571, 10.996, 9.568], [11.909, 10.738, 8.602], [6.88, 0.94, 5.162], [9.827, 1.555, 11.538], [12.694, 2.895, 6.217], [11.291, 4.451, 2.773], [2.501, 11.009, 12.924], [13.389, 1.427, 8.499], [12.529, 10.78, 12.538], [5.459, 10.558, 3.298], [3.964, 13.075, 9.758], [8.881, 6.572, 2.932], [1.7, 9.127, 9.252], [3.003, 0.707, 0.307], [3.361, 10.728, 6.983], [8.75, 13.791, 13.587], [1.767, 6.932, 6.538], [6.171, 8.79, 7.201], [10.79, 0.385, 3.294], [5.176, 0.576, 2.232], [12.955, 12.736, 10.473], [0.898, 6.601, 1.144], [4.993, 7.877, 0.125], [8.29, 4.69, 0.045], [0.329, 1.13, 12.356], [7.497, 13.478, 8.19], [13.326, 8.22, 11.422], [11.793, 6.317, 8.009], [1.97, 9.103, 3.7], [10.341, 8.799, 0.437], [13.055, 11.399, 2.841], [9.644, 1.715, 5.586], [13.138, 0.743, 1.15], [9.75, 10.181, 3.796]]}}, "run_times": ["a learned potential's quench at 0.5 K/ps in LAMMPS, 4 melts to a run, 4 runs (400 atoms): 4,071 to 4,102 s each on 4 vCPUs (Intel Xeon).", "a learned potential's quench of 6 small cells in LAMMPS (82 atoms): 219 s on 4 vCPUs (AMD EPYC).", "r²SCAN-D3 relaxation, 6 runs (81 to 82 atoms): 141 to 440 s each on 16 vCPUs (AMD EPYC, Intel Xeon).", "r²SCAN-D3 single point, 6 runs (81 to 82 atoms): 9 to 15 s each on 16 vCPUs (AMD EPYC, Intel Xeon).", "HSE06 single point, 6 runs (81 to 82 atoms): 28 to 60 s each on 16 vCPUs (AMD EPYC, Intel Xeon)."]}